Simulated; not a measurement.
{"what": "One Ar atom of 35 eV hits Si(100)-(2×1), with one Cl on each dimer atom, along the normal, as an ion from a plasma would", "aimed_at": "a point 0.1 Å from the highest atom, which is Cl", "series": "Other records change one of the energy, the projectile, the angle, the aim and the surface.", "method": "Born–Oppenheimer dynamics on r²SCAN forces from plane-wave PAW DFT in VASP, at a cutoff of 400 eV, with the PAW files Si_GW, H_GW, Cl_h and Ar_GW, the Γ point, Gaussian smearing of 0.08 eV and no dipole correction. Our script moved the atoms by velocity Verlet, with a varying time step. The slab was relaxed in r²SCAN, to forces of 0.03 eV/Å, and starts at rest, with no thermal or zero-point motion. The Ar arrives as a neutral atom with 35 eV far from the surface, and stands for an ion that has been neutralised on its way in. The atoms at the slab's back are on weak springs, with friction and a mass of at least 16 daltons, so that they take up the shock as a deep solid would. Atoms over 6.1 Å to the side of the first contact have a weaker friction, which takes up what would have spread sideways, unless the projectile has touched them or they're off their sites. Spin-polarised states are tried as atoms come loose. They're also tried every 70 steps while a bond is broken. If a trial's state is lower, and the atom or group that gains the moment is loose, that gets the difference back as motion, having been pulled back by too high a state. Otherwise the difference is lost. Whatever comes clear of the slab is taken out of the cell, and its energy is corrected for the rest of its way by calculating it and the slab apart. The run ends 60 fs after the last atom had 1 eV or was on its way out, or at a limit of time or steps. It goes on for up to 510 fs after the hardest collision while a halogen, or a projectile heavier than He, is driven in and most of the energy is potential, since it may then rebound. If a bond has changed, an atom other than H is over 2 Å from its place, or the slab has gained or lost an atom, it's then relaxed with its back held, which is a sudden quench.", "surface": "The slab was cut from the bulk crystal, with 7 atomic layers and an H-capped back. The lowest 2 layers and their H are held. For this impact it was repeated sideways, to 2 times the area and thickened by 2.7 Å of its crystal. The cell is Si₁₄₄Cl₁₆H₃₂, over 236 Å², and 13.6 Å thick. Here only 64 atoms count as its back, and the rest are free.", "known_errors": "This is one trajectory, and no yield or mean. The first collision changes smoothly with the aim and the energy, but what leaves and what damage stays can change wholly with a shift of a few tenths of an Å, as a real surface's vibrations would bring. The surface is undamaged, where one under a plasma is soon disordered. The electrons stay in their ground state, so an ion's neutralisation energy and any heating of the electrons are left out. The usual cells' sizes and frictions were tested with the learned potential NEP89 and a ZBL repulsion, on 780 impacts of Ar at 25 to 75 eV on 13 surfaces, against cells of about 800 to 1,500 atoms, which for the amorphous ones were wider but no deeper. The projectile's fate was the same in 97%, and the energy that it kept differed by a mean 0.4% of the impact's. Where either cell lost an atom off its top, both lost as many in about 70%. The counts of broken bonds differed by 28% of their mean. This sort of impact hasn't been checked against measurements.", "depths": "Depths count down from the host's top, which is the highest atom of its own elements in the slab at rest, outside any loose molecule, and are negative above that. Bonds are judged by distance.", "first_atoms_near_the_line_of_flight_in_r²SCAN": [{"atom": "Cl", "depth_Å": -1.93, "off_the_line_by_Å": 0.1, "bonded_to": "1 Si", "its_shortest_bond_Å": 2.06, "Bader_charge_e": -0.73}, {"atom": "Si", "depth_Å": 0.0, "off_the_line_by_Å": 0.67, "bonded_to": "3 Si and 1 Cl", "its_shortest_bond_Å": 2.06, "Bader_charge_e": 0.68}, {"atom": "Si", "depth_Å": 1.21, "off_the_line_by_Å": 1.83, "bonded_to": "4 Si", "its_shortest_bond_Å": 2.35}, {"atom": "Si", "depth_Å": 3.84, "off_the_line_by_Å": 1.97, "bonded_to": "4 Si", "its_shortest_bond_Å": 2.37}], "outcome_in_r²SCAN": "The Ar is reflected, and keeps 0.48 eV (1.4% of its energy). Nothing else leaves within 534 fs. Once relaxed, atoms of the slab that have moved by over 1 Å: 4 Si and 1 Cl (the deepest began 4.0 Å beneath the host's top), of which 2 took a like atom's place. The furthest move is 4.95 Å. Bonds between its remaining atoms that are broken: 7 Si–Si and 1 Si–Cl. New ones: 11 Si–Si and 2 Si–Cl (2.17 to 2.59 Å).", "the_trajectory_in_r²SCAN": {"fs": 534, "steps": 209, "the_projectile's_greatest_depth_Å": -2.96, "its_closest_approaches_Å": {"Cl": 1.47, "Si": 3.18}, "falls_to_a_lower_electronic_state": ["0.12 eV at 120 fs", "0.11 eV at 333 fs"], "what_came_clear": [{"what": "Ar", "through": "the top", "clear_after_fs": 234, "kinetic_energy_far_away_eV": 0.48, "degrees_from_the_normal": 38, "turned_by_degrees": 142, "cost_of_the_rest_of_its_way_when_taken_out_eV": 0.01}], "greatest_kinetic_energy_of_one_of_the_slab's_atoms_eV": {"Si": {"in_the_trajectory": 15.43, "from_a_head-on_collision_of_two_free_atoms": 33.94}, "Cl": {"in_the_trajectory": 18.67, "from_a_head-on_collision_of_two_free_atoms": 34.88}}, "where_the_energy_is_at_the_end_eV": {"the_motion_of_all_that_left": 0.48, "the_motion_of_all_that_stayed": 7.69, "potential_energy": 15.49, "taken_up_by_friction": 11.1, "lost_in_changes_of_electronic_state": 0.23, "lost_by_the_total's_error": 0.02}, "some_steps": {"columns": ["fs", "the projectile's depth, Å", "its kinetic energy, eV", "its nearest atom, Å", "the slab's kinetic energy, eV", "the potential energy, eV"], "rows": [[1.0, -5.61, 35.01, "Cl 3.68", 0.0, -0.01], [6.0, -4.96, 34.94, "Cl 3.03", 0.0, 0.07], [11.0, -4.31, 33.93, "Cl 2.38", 0.01, 1.07], [16.2, -3.67, 27.07, "Cl 1.78", 0.47, 7.46], [21.4, -3.18, 9.45, "Cl 1.47", 6.91, 18.8], [26.0, -2.99, 0.9, "Cl 1.67", 19.33, 14.73], [66.0, -3.32, 0.5, "Cl 3.57", 19.73, 14.79], [105.4, -3.75, 0.49, "Cl 3.41", 10.19, 24.29], [147.4, -4.24, 0.49, "Cl 3.44", 6.86, 26.78], [189.4, -4.75, 0.49, "Cl 3.68", 10.1, 22.21], [228.4, -5.23, 0.49, "Cl 4.05", 10.1, 21.04], [270.4, null, null, null, 8.13, 21.92], [522.4, null, null, null, 7.03, 16.51]]}}, "the_hardest_collision": {"about": "The step with the greatest force on the projectile, before anything had left. Its potential energy counts from the slab at rest and the projectile far away, and is a single point in each method on r²SCAN's structures. ", "fs": 21.4, "depth_Å": -3.18, "nearest_atom": "Cl", "distance_Å": 1.47, "r²SCAN_force_eV_per_Å": 51.2, "the_projectile's_kinetic_energy_eV": 9.45, "potential_energy_eV": {"r²SCAN": 18.8, "r²SCAN+rVV10": 18.69, "PBEsol": 17.86, "RPBE": 18.8}, "the_methods'_spread": "0.94 eV, which is 3% of the impact's energy"}, "afterwards": {"about": "The slab was relaxed in r²SCAN to forces of 0.06 eV/Å, which can leave a few tenths of an eV of strain. The lasting energy is that of this slab, and of each atom or group that was taken out, relaxed and at rest, over the untouched slab's and the free projectile's. The other methods' are single points on r²SCAN's structures. One k-point couples the damage to its periodic images, so each method's value includes +0.75 eV, by which a shifted 2×2 mesh changes r²SCAN's on the same structures.", "lasting_energy_eV (negative is downhill)": {"r²SCAN": 9.83, "r²SCAN+rVV10": 9.66, "PBEsol": 8.0, "RPBE": 9.26}, "methods_on_its_sign": "they agree", "starting_places_with_no_like_atom_within_1_Å": "2 Si and 1 Cl", "the_furthest_moves_of_over_1_Å": ["Cl from -0.09 -0.03 1.93 to -1.62 -0.04 -2.78", "Si from 0.40 -0.53 0.00 to 1.41 -1.40 -3.95", "Si from 1.26 -1.39 -4.02 to 0.91 -1.92 -6.16", "Si from -1.39 -1.45 -1.21 to 0.08 -1.19 -0.55", "Si from -2.82 -0.02 -2.45 to -3.39 -0.81 -1.79"]}, "starting_structure": {"about": "36 atoms at and beneath the first contact, relaxed in r²SCAN. All places are in Cartesian Å, with x and y from the aim, and z from the host's top. The line of flight crosses x = y = 0 at z = 1.93.", "cell": [[10.872, 10.872, 0.0], [-10.872, 10.872, 0.0], [0.0, 0.0, 27.6]], "r²SCAN_gap_on_these_k-points_eV": 1.22, "atoms": ["Cl 2.60 -2.73 1.94", "Cl -2.83 2.70 1.94", "Cl 5.32 -0.01 1.94", "Cl -0.11 5.42 1.94", "Cl -0.11 -5.45 1.94", "Cl -5.55 -0.01 1.94", "Cl -0.09 -0.03 1.93", "Cl 2.62 2.69 1.93", "Cl -2.81 -2.75 1.93", "Si 2.11 -2.24 0.00", "Si -3.32 3.20 0.00", "Si 4.83 0.48 0.00", "Si -0.60 -4.96 0.00", "Si -0.60 5.91 0.00", "Si 0.40 -0.53 0.00", "Si 3.12 2.19 0.00", "Si -2.31 -3.25 0.00", "Si 3.91 -1.32 -1.21", "Si 1.19 -4.04 -1.21", "Si -1.53 4.12 -1.21", "Si -4.24 1.40 -1.21", "Si 1.33 1.27 -1.21", "Si -1.39 -1.45 -1.21", "Si 4.04 3.98 -1.21", "Si -4.11 -4.17 -1.21", "Si -0.10 2.69 -2.45", "Si -2.82 -0.02 -2.45", "Si 2.62 -0.03 -2.69", "Si -0.10 -2.75 -2.69", "Si -1.46 1.33 -3.84", "Si 1.26 4.05 -3.84", "Si -4.17 -1.39 -3.84", "Si 1.26 -1.39 -4.02", "Si 3.98 1.33 -4.02", "Si -1.45 -4.11 -4.02", "Si -0.12 0.00 -5.29"]}, "run_times": ["r²SCAN relaxation in VASP (192 atoms): 1,309 s on 32 vCPUs (AMD EPYC).", "single points of a free atom or molecule in VASP, in several spin states (r²SCAN) (1 atoms): 32 s on 16 vCPUs (AMD EPYC).", "a leg of a r²SCAN trajectory in VASP, 6 runs (193 atoms): 2,495 to 7,704 s each on 32 vCPUs (AMD EPYC).", "single points in VASP (r²SCAN, r²SCAN+rVV10, PBEsol, RPBE), 3 runs (192 to 193 atoms): 635 to 778 s each on 32 vCPUs (AMD EPYC, Intel Xeon).", "single points of a free atom or molecule in VASP, in several spin states (r²SCAN, r²SCAN+rVV10, PBEsol, RPBE) (1 atoms): 54 s on 16 vCPUs (AMD EPYC).", "r²SCAN relaxation in VASP, after an impact (192 atoms): 2,392 s on 32 vCPUs (AMD EPYC).", "single point in VASP (r²SCAN), 2 runs (192 atoms): 582 to 911 s each on 32 vCPUs (AMD EPYC, Intel Xeon).", "r²SCAN single point in VASP, with Bader's charges by critic2 (192 atoms): 836 s on 32 vCPUs (Intel Xeon)."]}